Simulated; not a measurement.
{"what": "One Ar atom of 50 eV hits bare monoclinic HfO₂(-111), after adding 10.7 HF per nm², along the normal, as an ion from a plasma would", "aimed_at": "point 1 of an evenly scattered sequence", "series": "Other records change one of the energy, the projectile, the angle, the aim and the surface.", "method": "Born–Oppenheimer dynamics on r²SCAN forces from plane-wave PAW DFT in VASP, at a cutoff of 400 eV, with the PAW files O_GW_new, Hf_sv_GW, F_GW_new, H_GW and Ar_GW, the Γ point, Gaussian smearing of 0.08 eV and no dipole correction. Our script moved the atoms by velocity Verlet, with a varying time step. The slab was relaxed in r²SCAN, to forces of 0.03 eV/Å, and starts at rest, with no thermal or zero-point motion. The Ar arrives as a neutral atom with 50 eV far from the surface, and stands for an ion that has been neutralised on its way in. The atoms at the slab's back are on weak springs, with friction and a mass of at least 16 daltons, so that they take up the shock as a deep solid would. Atoms over 4.6 Å to the side of the first contact have a weaker friction, which takes up what would have spread sideways, unless the projectile has touched them or they're off their sites. Spin-polarised states are tried as atoms come loose. They're also tried every 70 steps while a bond is broken. From 247 fs on, up to 32 more trials come every four steps while a recoil of B, C, N, O, S, Se, Mo or W that has been torn from its bonds has no moment, or has come back with a high spin (when a lower one is tried), and up to 20 of them every ten steps while a bond is broken and there's no spin. A torn recoil counts as loose. If a trial's state is lower, and the atom or group that gains the moment is loose, that gets the difference back as motion, having been pulled back by too high a state. Otherwise the difference is lost. Whatever comes clear of the slab is taken out of the cell, and its energy is corrected for the rest of its way by calculating it and the slab apart. The run ends 60 fs after the last atom had 1 eV or was on its way out, or at a limit of time or steps. It goes on for up to 510 fs after the hardest collision while a halogen, or a projectile heavier than He, is driven in and most of the energy is potential, since it may then rebound. If a bond has changed, an atom other than H is over 2 Å from its place, or the slab has gained or lost an atom, it's then relaxed with its back held, which is a sudden quench.", "surface": "The slab was cut from the bulk crystal, with 3 trilayers, of which the lowest is held. Its back is bare and relaxed. The modified layer is the lowest of 10,544 structures that a search on learned potentials tried, of which r²SCAN+rVV10 in our DFT code relaxed and ranked the best. It needn't be the form that a plasma leaves. The cell is Hf₃₆O₇₂F₁₄H₁₄, over 131 Å², and 12.6 Å thick. Here only 27 atoms count as its back, and the rest are free. Before the impact, as judged by distance, 14 of the cell's 14 F atoms are already bonded to the host, and these molecules or ions lie loose on it: 1 H₃O.", "known_errors": "This is one trajectory, and no yield or mean. The first collision changes smoothly with the aim and the energy, but what leaves and what damage stays can change wholly with a shift of a few tenths of an Å, as a real surface's vibrations would bring. The surface is undamaged, where one under a plasma is soon disordered. The electrons stay in their ground state, so an ion's neutralisation energy and any heating of the electrons are left out. Along the part of its path that lies no more than 1 Å outside the slab, Lindhard and Scharff's formula puts the projectile's loss to them at 5.0 eV (10% of its energy), which is only a rough guide for so slow an atom, and ignores the slab's gap, which should lessen it. The usual cells' sizes and frictions were tested with the learned potential NEP89 and a ZBL repulsion, on 780 impacts of Ar at 25 to 75 eV on 13 surfaces, against cells of about 800 to 1,500 atoms, which for the amorphous ones were wider but no deeper. The projectile's fate was the same in 97%, and the energy that it kept differed by a mean 0.4% of the impact's. Where either cell lost an atom off its top, both lost as many in about 70%. The counts of broken bonds differed by 28% of their mean. This sort of impact hasn't been checked against measurements.", "doubts": ["Some of these results are doubtful; see the notes after them."], "depths": "Depths count down from the host's top, which is the highest atom of its own elements in the slab at rest, outside any loose molecule, and are negative above that. Bonds are judged by distance.", "first_atoms_near_the_line_of_flight_in_r²SCAN": [{"atom": "H", "depth_Å": 0.31, "off_the_line_by_Å": 1.26, "bonded_to": "1 O", "its_shortest_bond_Å": 0.98, "Bader_charge_e": 0.67}, {"atom": "F", "depth_Å": 0.19, "off_the_line_by_Å": 1.79, "bonded_to": "1 Hf", "its_shortest_bond_Å": 1.59, "Bader_charge_e": -0.76}, {"atom": "O", "depth_Å": 0.83, "off_the_line_by_Å": 1.85, "bonded_to": "1 Hf and 2 H", "its_shortest_bond_Å": 0.98, "Bader_charge_e": -1.38}, {"atom": "H", "depth_Å": 1.66, "off_the_line_by_Å": 1.22, "bonded_to": "1 O", "its_shortest_bond_Å": 1.0, "Bader_charge_e": 0.72}], "outcome_in_r²SCAN": "The Ar is reflected, and keeps 6.61 eV (13.2% of its energy). Knocked off the top: HF. Once relaxed, atoms of the slab that have moved by over 1 Å: 1 O, 1 F and 2 H (the deepest began 1.7 Å beneath the host's top). The furthest move is 2.50 Å. Bonds between its remaining atoms that are broken: 1 O–H. New ones: 1 O–H (0.99 Å).", "the_trajectory_in_r²SCAN": {"fs": 294, "steps": 306, "the_projectile's_greatest_depth_Å": 2.49, "its_closest_approaches_Å": {"F": 1.55, "H": 1.48, "Hf": 1.95, "O": 1.74}, "falls_to_a_lower_electronic_state": ["0.03 eV at 93 fs, of which 0.03 went back into motion"], "what_came_clear": [{"what": "HF", "through": "the top", "clear_after_fs": 129, "from_depths_Å": [1.9, 0.9], "kinetic_energy_far_away_eV": 4.51, "degrees_from_the_normal": 55, "cost_of_the_rest_of_its_way_when_taken_out_eV": 0.14, "kinetic_energy_of_spinning_and_vibrating_then_eV": 2.0}, {"what": "Ar", "through": "the top", "clear_after_fs": 135, "kinetic_energy_far_away_eV": 6.61, "degrees_from_the_normal": 30, "turned_by_degrees": 150, "cost_of_the_rest_of_its_way_when_taken_out_eV": 0.02}], "greatest_kinetic_energy_of_one_of_the_slab's_atoms_eV": {"O": {"in_the_trajectory": 4.76, "from_a_head-on_collision_of_two_free_atoms": 40.84}, "Hf": {"in_the_trajectory": 4.0, "from_a_head-on_collision_of_two_free_atoms": 29.89}, "F": {"in_the_trajectory": 9.24, "from_a_head-on_collision_of_two_free_atoms": 43.68}, "H": {"in_the_trajectory": 2.95, "from_a_head-on_collision_of_two_free_atoms": 4.8}}, "where_the_energy_is_at_the_end_eV": {"the_motion_of_all_that_left": 13.12, "the_motion_of_all_that_stayed": 11.89, "potential_energy": 16.58, "taken_up_by_friction": 9.74, "lost_in_changes_of_electronic_state": 0.0, "lost_by_the_total's_error": -1.32}, "some_steps": {"columns": ["fs", "the projectile's depth, Å", "its kinetic energy, eV", "its nearest atom, Å", "the slab's kinetic energy, eV", "the potential energy, eV"], "rows": [[0.8, -2.54, 50.02, "H 3.11", 0.0, -0.02], [5.0, -1.89, 49.94, "H 2.53", 0.0, 0.07], [9.2, -1.24, 49.25, "H 1.99", 0.01, 0.75], [13.5, -0.59, 46.78, "H 1.58", 0.19, 3.05], [17.9, 0.06, 42.84, "H 1.52", 1.51, 5.68], [22.5, 0.7, 36.84, "F 1.74", 3.84, 9.33], [26.6, 1.2, 25.9, "F 1.55", 8.54, 15.61], [27.8, 1.33, 22.71, "F 1.56", 10.73, 16.6], [47.2, 2.44, 4.15, "O 2.02", 24.63, 21.38], [75.0, 1.71, 6.18, "O 2.60", 19.79, 23.9], [107.6, 0.12, 6.67, "F 3.23", 17.58, 24.82], [129.6, -0.96, 6.64, "F 3.50", 12.94, 22.29], [170.5, null, null, null, 15.06, 18.54], [291.7, null, null, null, 11.58, 17.01]]}}, "the_hardest_collision": {"about": "The step with the greatest force on the projectile, before anything had left. Its potential energy counts from the slab at rest and the projectile far away, and is a single point in each method on r²SCAN's structures.", "fs": 26.6, "depth_Å": 1.2, "nearest_atom": "F", "distance_Å": 1.55, "r²SCAN_force_eV_per_Å": 27.9, "the_projectile's_kinetic_energy_eV": 25.9, "potential_energy_eV": {"r²SCAN": 15.61, "r²SCAN+rVV10": 15.38, "PBEsol": 14.61, "RPBE": 16.59, "HSE06": 15.59}, "the_methods'_spread": "1.98 eV, which is 4% of the impact's energy"}, "afterwards": {"about": "The slab was relaxed in r²SCAN to forces of 0.06 eV/Å, which can leave a few tenths of an eV of strain. The lasting energy is that of this slab, and of each atom or group that was taken out, relaxed and at rest, over the untouched slab's and the free projectile's. The other methods' are single points on r²SCAN's structures.", "lasting_energy_eV (negative is downhill)": {"r²SCAN": 1.28, "r²SCAN+rVV10": 1.45, "PBEsol": 1.17, "RPBE": 0.48}, "methods_on_its_sign": "they agree", "starting_places_with_no_like_atom_within_1_Å": "1 O, 2 F and 3 H", "the_furthest_moves_of_over_1_Å": ["H from 1.23 0.28 -0.31 to -0.30 -1.60 -0.94", "H from -0.07 1.22 -1.66 to 0.17 -0.09 -0.66", "O from 1.83 -0.29 -0.83 to 0.48 -0.98 -0.98", "F from -1.73 -3.48 -1.71 to -1.70 -2.38 -1.62"]}, "starting_structure": {"about": "36 atoms at and beneath the first contact, relaxed in r²SCAN. All places are in Cartesian Å, with x and y from the aim, and z from the host's top. The line of flight crosses x = y = 0 at z = 3.52.", "cell": [[11.87, 0.0, 0.0], [-4.945, 11.033, 0.0], [0.0, 0.0, 26.6]], "r²SCAN_gap_on_these_k-points_eV": 4.48, "atoms": ["F 1.53 3.09 1.52", "F -1.04 4.35 0.94", "Hf 0.52 3.63 0.00", "F -0.31 1.76 -0.19", "H 1.23 0.28 -0.31", "O 1.83 -0.29 -0.83", "H 2.69 0.18 -0.91", "H -2.15 1.93 -1.39", "F 1.78 2.68 -1.39", "F 1.33 -4.72 -1.43", "H 2.98 -2.49 -1.44", "F 4.32 0.90 -1.61", "H -0.07 1.22 -1.66", "F -0.71 3.96 -1.71", "F -1.73 -3.48 -1.71", "F -0.55 -1.25 -1.86", "O -2.50 1.79 -2.28", "O 2.98 -2.05 -2.30", "O 0.16 0.99 -2.61", "Hf 1.23 -1.00 -2.92", "F 1.18 4.45 -3.26", "O 0.52 -2.90 -3.30", "O -2.75 -0.73 -3.43", "Hf -1.53 -2.49 -3.43", "O -3.60 -3.06 -3.48", "O 2.51 0.56 -3.50", "Hf 1.52 2.41 -3.51", "O 3.49 2.97 -3.54", "Hf 4.50 1.10 -3.57", "Hf -1.57 0.92 -3.92", "O -0.51 2.89 -4.24", "O -0.35 -0.77 -4.42", "F 2.43 -1.73 -4.71", "O -3.30 1.76 -4.71", "O 1.53 2.11 -5.51", "O -1.23 1.03 -6.05"]}, "notes_on_the_results": {"doubts": ["The total energy rose by up to 1.35 eV (3% of the impact's energy)."]}, "run_times": ["r²SCAN relaxation in VASP (136 atoms): 2,726 s on 32 vCPUs (AMD EPYC).", "single points of a free atom or molecule in VASP, in several spin states (r²SCAN), 2 runs (1 to 2 atoms): 32 to 109 s each on 16 vCPUs (AMD EPYC).", "a leg of a r²SCAN trajectory in VASP, 9 runs (137 atoms): 5,502 to 8,081 s each on 32 vCPUs (AMD EPYC, Intel Xeon).", "single points in VASP (r²SCAN, r²SCAN+rVV10, PBEsol, RPBE), 3 runs (134 to 137 atoms): 435 to 509 s each on 32 vCPUs (AMD EPYC, Intel Xeon).", "single points of a free atom or molecule in VASP, in several spin states (r²SCAN, r²SCAN+rVV10, PBEsol, RPBE), 2 runs (1 to 2 atoms): 54 to 121 s each on 16 vCPUs (AMD EPYC).", "r²SCAN relaxation in VASP, after an impact, 2 runs (134 atoms): 1,722 to 5,400 s each on 32 vCPUs (AMD EPYC).", "r²SCAN relaxation in VASP, after an impact (2 atoms): 75 s on 4 vCPUs (Intel Xeon).", "r²SCAN single point in VASP, with Bader's charges by critic2 (136 atoms): 254 s on 32 vCPUs (AMD EPYC).", "single points in VASP (r²SCAN, HSE06), 2 runs (136 to 137 atoms): 2,227 to 3,445 s each on 32 vCPUs (Intel Xeon).", "single points of a free atom or molecule in VASP, in several spin states (r²SCAN, HSE06) (1 atoms): 52 s on 16 vCPUs (AMD EPYC)."]}